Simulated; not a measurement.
{"series": "Thermal ALD from Rh(CH2CHCH2)3 and NH3", "what_changes": "the film or its face", "about": "These values are gathered from the members' own records, and the series may have further members that aren't given here. A pair of members is compared in the methods that have both. The methods disagree on it if two put it in opposite orders, each by more than any stated margin, and it's otherwise too close to tell if one is within that margin. Signs are counted likewise. A percentage is null where the mean size is within the margin. Agreement between methods doesn't show that they're right.", "quantities": [{"quantity": "the lowest temperature at which the film grows, limited or not, in K", "methods_and_checks": ["Our own mean-field simulations of thermal ALD on one face of the film, every 25 °C from 50 to 650 °C, with rate constants from plane-wave DFT: rev-vdW-DF2's structures and vibrations, and each functional's single points. Doses are 10 Pa of the precursor for 2 s and 100 Pa of each co-reactant for 10 s. optB88-vdW is close kin to rev-vdW-DF2, and RPBE has no dispersion, which can give a molecule a false barrier to landing. The model has only the film's own surface and buries free carbon only where a quantity says so, so it can miss the decomposition that ends a real window. It assumes that by-products never return, so that an uphill cycle can run, that a dose of Si or B limits itself, and that just one layer of a compound film can react in a cycle, and mixes freely. It also assumes that H and a co-reactant's own species don't crowd the precursor's, though in DFT's layers they do. Many windows rest on that, so a note gives rev-vdW-DF2's value with shared crowding where it differs. Each cycle has its own list of steps, whose choice can change a carbon-bearing precursor's growth hundreds of times, and decide whether there is any. A full layer can jam, since a step's products need their whole size in it, which can give a false lack of growth. Growth can be very sensitive to those sizes: making one residue 7% smaller cut one cycle's a hundredfold, and giving fragments that differ only in H their own sizes, in place of one, moved some onsets by over 200 K, in several functionals alike. Growth counts as the film's where it's near its composition, the precursor doesn't go on depositing with its residues, and no one foreign solid stays favoured, with over one atom a nm² of its foreign elements on the face, through all the doses (in unlimited growth, the precursor's) of the last cycle, or of most of the last ones where they swing. One usually is after some dose, so a real film may be impure. Growth doesn't count as self-limited where a longer dose of the precursor, or of a co-reactant with Al or Zn, was found to raise the deposit steeply, to several layers. All four functionals put every checked deposition from a halide, a carbonyl or RuO4 too far uphill, by about half of its enthalpy's mean size, so a lack of growth, or etching, may be false even where they agree. This model missed our pass mark against published processes (70% of each outcome right, and temperatures within 50 K, better than guessing their median and 75% in order). So did an earlier version, whose cases guided its changes. It ran at its own doses, on flat faces, and is fitted to no case, but wasn't built blind to any. Growth counted, self-limited or not, at any temperature that the paper tried, unless one foreign solid stayed favoured. The figures are rev-vdW-DF2's. Its new cases are too few for a pass. Of 6 processes that grew the metal, it grew it in 3, but all of those are just old cases with one more dose. In 6 that grew an oxide or a nitride, it grew no metal, but nothing else either. For 7 precursors, its temperatures of decomposition were a mean 219 K from the published ones (42% of the absolute temperature; +162 K with its sign), or 120 K (23%; +40 K) if their carbon can become graphite, against 85 K for guessing their median. Many of the published ones are only upper bounds, and one is disputed. On the old cases, which are no test of the changes, it grew the metal in 19 of the 24 that did (RPBE in 4, and rev-vdW-DF2 in 2 if every adsorbate crowds every other), and wrongly in 3 of the 11 that didn't. It was off by 78 K (16%; +58 K) in 18 lowest reported temperatures of growth, against 47 K for guessing, and by 267 K (50%; +255 K) in 8 of decomposition, or 126 K (24%; +37 K) with graphite, against 86 K. Temperatures outside 50 to 650 °C count as those ends, and without graphite 9 of the 15 precursors didn't decompose below 650 °C. Most of the processes that grew the metal burn the ligands of Ru, Rh or Ir, and none confirms the model's growth from a chloride, or of a silicide or an aluminide. The model also missed our pass mark on published processes for Co, Cu, Ni, Pt, W and four nitrides, with no silicide or aluminide among them. They were listed beforehand, but the model was then changed after runs on closely related cycles, and a few weren't calculated. In rev-vdW-DF2 it grew the metal in 13 of 15 that did (7 if every adsorbate crowds every other, and 4 in RPBE), though two of those were only a Cu precursor's own decomposition. The count stayed at 13 until more of nitrogen's steps were added, which made it 14, but that came after these results had been seen, so the gain is no test. It grew the metal in just 2 of 12 more that had been set aside as poorer tests. It grew a conducting nitride in 2 of 10 that did, and only from 450 °C. Of 28 that gave an oxide, another nitride or nothing, it wrongly grew the conductor in 11 (4 with that crowding), and nothing in 14. With O₂ or O₃ as the only co-reactant, all 12 processes of Co, Cu, Ni and W really gave oxides, but it gave the metal in 7. It was off by a mean 122 K (23% of the absolute temperature; +89 K with its sign) in 11 lowest reported temperatures of growth, most of all on the nitrides, against 79 K for guessing their median. In 11 temperatures of decomposition, many only bounds and none on Cu or Ni, it was off by 264 K (51%; +264 K), or 135 K (26%; +84 K) with graphite, against 66 K. Those figures count as 650 °C the 2 that didn't grow below that, and the 7 that didn't decompose (1 with graphite)."], "members": [{"member": "Rh(100)", "note": "With shared crowding, none. The cycles already deposit from 723 K in rev-vdW-DF2 (solid C), 723 K in r²SCAN+rVV10 (solid C) and 723 K in optB88-vdW (solid C), and only the favouring of that solid keeps this from counting. How much of it would form wasn't calculated. As the precursor lands, a ligand already lets go of much of its hold on the metal, so its binding includes that, and its first barriers aren't those of the whole molecule. Whether a search finds such a form is partly chance, and can make similar precursors' binding differ by over 2 eV. The precursor's carbon has no sink in the model's main runs, so any that stays shuts the face, and limits the growth by assumption. A lack of deposition by the precursor alone, or a window's upper end, is therefore no sign that it's stable. In the other limit, if its carbon can also become graphite with no barrier, which may be too easy, the precursor alone first goes on depositing at 200 °C in rev-vdW-DF2. Only bare C atoms and chains become graphite, so any other fragments can jam the face, and delay that by over 100 K. Near or below the simulated amounts of C* and N*, DFT's layers rebuild the face or react, so their saturation is unsure, and a real face may go on reacting.", "rev-vdW-DF2": 748.0, "r²SCAN+rVV10": 773.0, "optB88-vdW": 798.0, "RPBE": 848.0}, {"member": "Rh(111)", "note": "None up to 923 K in optB88-vdW and RPBE. With shared crowding, none. The cycles already deposit from 573 K in rev-vdW-DF2 (solid C), 598 K in r²SCAN+rVV10 (solid C), 548 K in optB88-vdW (solid C) and 823 K in RPBE (solid C), and only the favouring of that solid keeps this from counting. How much of it would form wasn't calculated. At 375 °C rev-vdW-DF2 favours solid C after Rh(CH2CHCH2)3, by 1.16 eV an atom. The model keeps such atoms on top, for another dose to remove, so a real film may be less pure, or that solid. As the precursor lands, a ligand already lets go of much of its hold on the metal, so its binding includes that, and its first barriers aren't those of the whole molecule. Whether a search finds such a form is partly chance, and can make similar precursors' binding differ by over 2 eV. The precursor's carbon has no sink in the model's main runs, so any that stays shuts the face, and limits the growth by assumption. A lack of deposition by the precursor alone, or a window's upper end, is therefore no sign that it's stable. In the other limit, if its carbon can also become graphite with no barrier, which may be too easy, the precursor alone first goes on depositing at 175 °C in rev-vdW-DF2. Only bare C atoms and chains become graphite, so any other fragments can jam the face, and delay that by over 100 K.", "rev-vdW-DF2": 623.0, "r²SCAN+rVV10": 623.0}, {"member": "Rh(211)", "note": "With shared crowding, none. The cycles already deposit from 523 K in rev-vdW-DF2 (solid C), 573 K in r²SCAN+rVV10 (solid C), 523 K in optB88-vdW (solid C) and 573 K in RPBE (solid C), and only the favouring of that solid keeps this from counting. How much of it would form wasn't calculated. At 375 °C rev-vdW-DF2 favours solid C after Rh(CH2CHCH2)3, by 1.08 eV an atom. The model keeps such atoms on top, for another dose to remove, so a real film may be less pure, or that solid. In the model all sites are alike, and each fragment and top has the best place that was found, so on this face every site can act as the step's edge, and the terraces have no paths of their own. As the precursor lands, a ligand already lets go of much of its hold on the metal, so its binding includes that, and its first barriers aren't those of the whole molecule. Whether a search finds such a form is partly chance, and can make similar precursors' binding differ by over 2 eV. The precursor's carbon has no sink in the model's main runs, so any that stays shuts the face, and limits the growth by assumption. A lack of deposition by the precursor alone, or a window's upper end, is therefore no sign that it's stable. In the other limit, if its carbon can also become graphite with no barrier, which may be too easy, the precursor alone first goes on depositing at 225 °C in rev-vdW-DF2. Only bare C atoms and chains become graphite, so any other fragments can jam the face, and delay that by over 100 K.", "rev-vdW-DF2": 623.0, "r²SCAN+rVV10": 673.0, "optB88-vdW": 623.0, "RPBE": 598.0}], "agreement": {"margin": 25.0, "all methods but RPBE": {"on_each_member's_sign": {"agree": 3, "disagree": 0}, "on_each_pair's_order": {"agree": 2, "disagree": 0, "too_close_to_tell": 1}}, "all methods": {"on_each_member's_sign": {"agree": 3, "disagree": 0}, "on_each_pair's_order": {"agree": 2, "disagree": 0, "too_close_to_tell": 1}}, "r²SCAN+rVV10 against rev-vdW-DF2": {"on_each_member's_sign": {"agree": 3, "disagree": 0}, "on_each_pair's_order": {"agree": 2, "disagree": 0, "too_close_to_tell": 1}, "mean_difference": 25.0, "mean_absolute_difference_as_percent_of_the_mean_size": 3.8, "mean_absolute_difference_in_changes_between_members_as_percent_of_their_mean_size": 40.0}, "optB88-vdW against rev-vdW-DF2": {"on_each_member's_sign": {"agree": 2, "disagree": 0}, "on_each_pair's_order": {"agree": 1, "disagree": 0}, "mean_difference": 25.0, "mean_absolute_difference_as_percent_of_the_mean_size": 3.6, "mean_absolute_difference_in_changes_between_members_as_percent_of_their_mean_size": 40.0}, "RPBE against rev-vdW-DF2": {"on_each_member's_sign": {"agree": 2, "disagree": 0}, "on_each_pair's_order": {"agree": 1, "disagree": 0}, "mean_difference": 37.5, "mean_absolute_difference_as_percent_of_the_mean_size": 9.1, "mean_absolute_difference_in_changes_between_members_as_percent_of_their_mean_size": 100.0}}}, {"quantity": "the lowest temperature at which one dose of the precursor by itself leaves a C atom a nm² in broken ligands, in K", "methods_and_checks": ["Our own mean-field simulations of thermal ALD on one face of the film, every 25 °C from 50 to 650 °C, with rate constants from plane-wave DFT: rev-vdW-DF2's structures and vibrations, and each functional's single points. Doses are 10 Pa of the precursor for 2 s and 100 Pa of each co-reactant for 10 s. optB88-vdW is close kin to rev-vdW-DF2, and RPBE has no dispersion, which can give a molecule a false barrier to landing. The model has only the film's own surface and buries free carbon only where a quantity says so, so it can miss the decomposition that ends a real window. It assumes that by-products never return, so that an uphill cycle can run, that a dose of Si or B limits itself, and that just one layer of a compound film can react in a cycle, and mixes freely. It also assumes that H and a co-reactant's own species don't crowd the precursor's, though in DFT's layers they do. Many windows rest on that, so a note gives rev-vdW-DF2's value with shared crowding where it differs. Each cycle has its own list of steps, whose choice can change a carbon-bearing precursor's growth hundreds of times, and decide whether there is any. A full layer can jam, since a step's products need their whole size in it, which can give a false lack of growth. Growth can be very sensitive to those sizes: making one residue 7% smaller cut one cycle's a hundredfold, and giving fragments that differ only in H their own sizes, in place of one, moved some onsets by over 200 K, in several functionals alike. Growth counts as the film's where it's near its composition, the precursor doesn't go on depositing with its residues, and no one foreign solid stays favoured, with over one atom a nm² of its foreign elements on the face, through all the doses (in unlimited growth, the precursor's) of the last cycle, or of most of the last ones where they swing. One usually is after some dose, so a real film may be impure. Growth doesn't count as self-limited where a longer dose of the precursor, or of a co-reactant with Al or Zn, was found to raise the deposit steeply, to several layers. All four functionals put every checked deposition from a halide, a carbonyl or RuO4 too far uphill, by about half of its enthalpy's mean size, so a lack of growth, or etching, may be false even where they agree. This model missed our pass mark against published processes (70% of each outcome right, and temperatures within 50 K, better than guessing their median and 75% in order). So did an earlier version, whose cases guided its changes. It ran at its own doses, on flat faces, and is fitted to no case, but wasn't built blind to any. Growth counted, self-limited or not, at any temperature that the paper tried, unless one foreign solid stayed favoured. The figures are rev-vdW-DF2's. Its new cases are too few for a pass. Of 6 processes that grew the metal, it grew it in 3, but all of those are just old cases with one more dose. In 6 that grew an oxide or a nitride, it grew no metal, but nothing else either. For 7 precursors, its temperatures of decomposition were a mean 219 K from the published ones (42% of the absolute temperature; +162 K with its sign), or 120 K (23%; +40 K) if their carbon can become graphite, against 85 K for guessing their median. Many of the published ones are only upper bounds, and one is disputed. On the old cases, which are no test of the changes, it grew the metal in 19 of the 24 that did (RPBE in 4, and rev-vdW-DF2 in 2 if every adsorbate crowds every other), and wrongly in 3 of the 11 that didn't. It was off by 78 K (16%; +58 K) in 18 lowest reported temperatures of growth, against 47 K for guessing, and by 267 K (50%; +255 K) in 8 of decomposition, or 126 K (24%; +37 K) with graphite, against 86 K. Temperatures outside 50 to 650 °C count as those ends, and without graphite 9 of the 15 precursors didn't decompose below 650 °C. Most of the processes that grew the metal burn the ligands of Ru, Rh or Ir, and none confirms the model's growth from a chloride, or of a silicide or an aluminide. The model also missed our pass mark on published processes for Co, Cu, Ni, Pt, W and four nitrides, with no silicide or aluminide among them. They were listed beforehand, but the model was then changed after runs on closely related cycles, and a few weren't calculated. In rev-vdW-DF2 it grew the metal in 13 of 15 that did (7 if every adsorbate crowds every other, and 4 in RPBE), though two of those were only a Cu precursor's own decomposition. The count stayed at 13 until more of nitrogen's steps were added, which made it 14, but that came after these results had been seen, so the gain is no test. It grew the metal in just 2 of 12 more that had been set aside as poorer tests. It grew a conducting nitride in 2 of 10 that did, and only from 450 °C. Of 28 that gave an oxide, another nitride or nothing, it wrongly grew the conductor in 11 (4 with that crowding), and nothing in 14. With O₂ or O₃ as the only co-reactant, all 12 processes of Co, Cu, Ni and W really gave oxides, but it gave the metal in 7. It was off by a mean 122 K (23% of the absolute temperature; +89 K with its sign) in 11 lowest reported temperatures of growth, most of all on the nitrides, against 79 K for guessing their median. In 11 temperatures of decomposition, many only bounds and none on Cu or Ni, it was off by 264 K (51%; +264 K), or 135 K (26%; +84 K) with graphite, against 66 K. Those figures count as 650 °C the 2 that didn't grow below that, and the 7 that didn't decompose (1 with graphite)."], "members": [{"member": "Rh(100)", "note": "Perhaps lower in rev-vdW-DF2, r²SCAN+rVV10, optB88-vdW and RPBE. As the precursor lands, a ligand already lets go of much of its hold on the metal, so its binding includes that, and its first barriers aren't those of the whole molecule. Whether a search finds such a form is partly chance, and can make similar precursors' binding differ by over 2 eV. The precursor's carbon has no sink in the model's main runs, so any that stays shuts the face, and limits the growth by assumption. A lack of deposition by the precursor alone, or a window's upper end, is therefore no sign that it's stable. In the other limit, if its carbon can also become graphite with no barrier, which may be too easy, the precursor alone first goes on depositing at 200 °C in rev-vdW-DF2. Only bare C atoms and chains become graphite, so any other fragments can jam the face, and delay that by over 100 K. Near or below the simulated amounts of C*, DFT's layers rebuild the face or react, so their saturation is unsure, and a real face may go on reacting.", "rev-vdW-DF2": 323.0, "r²SCAN+rVV10": 323.0, "optB88-vdW": 323.0, "RPBE": 323.0}, {"member": "Rh(111)", "note": "Perhaps lower in rev-vdW-DF2, r²SCAN+rVV10, optB88-vdW and RPBE. As the precursor lands, a ligand already lets go of much of its hold on the metal, so its binding includes that, and its first barriers aren't those of the whole molecule. Whether a search finds such a form is partly chance, and can make similar precursors' binding differ by over 2 eV. The precursor's carbon has no sink in the model's main runs, so any that stays shuts the face, and limits the growth by assumption. A lack of deposition by the precursor alone, or a window's upper end, is therefore no sign that it's stable. In the other limit, if its carbon can also become graphite with no barrier, which may be too easy, the precursor alone first goes on depositing at 175 °C in rev-vdW-DF2. Only bare C atoms and chains become graphite, so any other fragments can jam the face, and delay that by over 100 K.", "rev-vdW-DF2": 323.0, "r²SCAN+rVV10": 323.0, "optB88-vdW": 323.0, "RPBE": 323.0}, {"member": "Rh(211)", "note": "Perhaps lower in rev-vdW-DF2, r²SCAN+rVV10, optB88-vdW and RPBE. In the model all sites are alike, and each fragment and top has the best place that was found, so on this face every site can act as the step's edge, and the terraces have no paths of their own. As the precursor lands, a ligand already lets go of much of its hold on the metal, so its binding includes that, and its first barriers aren't those of the whole molecule. Whether a search finds such a form is partly chance, and can make similar precursors' binding differ by over 2 eV. The precursor's carbon has no sink in the model's main runs, so any that stays shuts the face, and limits the growth by assumption. A lack of deposition by the precursor alone, or a window's upper end, is therefore no sign that it's stable. In the other limit, if its carbon can also become graphite with no barrier, which may be too easy, the precursor alone first goes on depositing at 225 °C in rev-vdW-DF2. Only bare C atoms and chains become graphite, so any other fragments can jam the face, and delay that by over 100 K.", "rev-vdW-DF2": 323.0, "r²SCAN+rVV10": 323.0, "optB88-vdW": 323.0, "RPBE": 323.0}], "agreement": {"margin": 25.0, "all methods but RPBE": {"on_each_member's_sign": {"agree": 3, "disagree": 0}, "on_each_pair's_order": {"agree": 0, "disagree": 0, "too_close_to_tell": 3}}, "all methods": {"on_each_member's_sign": {"agree": 3, "disagree": 0}, "on_each_pair's_order": {"agree": 0, "disagree": 0, "too_close_to_tell": 3}}, "r²SCAN+rVV10 against rev-vdW-DF2": {"on_each_member's_sign": {"agree": 3, "disagree": 0}, "on_each_pair's_order": {"agree": 0, "disagree": 0, "too_close_to_tell": 3}, "mean_difference": 0.0, "mean_absolute_difference_as_percent_of_the_mean_size": 0.0, "mean_absolute_difference_in_changes_between_members_as_percent_of_their_mean_size": null}, "optB88-vdW against rev-vdW-DF2": {"on_each_member's_sign": {"agree": 3, "disagree": 0}, "on_each_pair's_order": {"agree": 0, "disagree": 0, "too_close_to_tell": 3}, "mean_difference": 0.0, "mean_absolute_difference_as_percent_of_the_mean_size": 0.0, "mean_absolute_difference_in_changes_between_members_as_percent_of_their_mean_size": null}, "RPBE against rev-vdW-DF2": {"on_each_member's_sign": {"agree": 3, "disagree": 0}, "on_each_pair's_order": {"agree": 0, "disagree": 0, "too_close_to_tell": 3}, "mean_difference": 0.0, "mean_absolute_difference_as_percent_of_the_mean_size": 0.0, "mean_absolute_difference_in_changes_between_members_as_percent_of_their_mean_size": null}}}, {"quantity": "the lowest temperature at which the precursor by itself goes on depositing if its carbon can also become graphite with no barrier, in K", "methods_and_checks": ["Our own mean-field simulations of thermal ALD on one face of the film, every 25 °C from 50 to 650 °C, with rate constants from plane-wave DFT: rev-vdW-DF2's structures and vibrations, and each functional's single points. Doses are 10 Pa of the precursor for 2 s and 100 Pa of each co-reactant for 10 s. optB88-vdW is close kin to rev-vdW-DF2, and RPBE has no dispersion, which can give a molecule a false barrier to landing. The model has only the film's own surface and buries free carbon only where a quantity says so, so it can miss the decomposition that ends a real window. It assumes that by-products never return, so that an uphill cycle can run, that a dose of Si or B limits itself, and that just one layer of a compound film can react in a cycle, and mixes freely. It also assumes that H and a co-reactant's own species don't crowd the precursor's, though in DFT's layers they do. Many windows rest on that, so a note gives rev-vdW-DF2's value with shared crowding where it differs. Each cycle has its own list of steps, whose choice can change a carbon-bearing precursor's growth hundreds of times, and decide whether there is any. A full layer can jam, since a step's products need their whole size in it, which can give a false lack of growth. Growth can be very sensitive to those sizes: making one residue 7% smaller cut one cycle's a hundredfold, and giving fragments that differ only in H their own sizes, in place of one, moved some onsets by over 200 K, in several functionals alike. Growth counts as the film's where it's near its composition, the precursor doesn't go on depositing with its residues, and no one foreign solid stays favoured, with over one atom a nm² of its foreign elements on the face, through all the doses (in unlimited growth, the precursor's) of the last cycle, or of most of the last ones where they swing. One usually is after some dose, so a real film may be impure. Growth doesn't count as self-limited where a longer dose of the precursor, or of a co-reactant with Al or Zn, was found to raise the deposit steeply, to several layers. All four functionals put every checked deposition from a halide, a carbonyl or RuO4 too far uphill, by about half of its enthalpy's mean size, so a lack of growth, or etching, may be false even where they agree. This model missed our pass mark against published processes (70% of each outcome right, and temperatures within 50 K, better than guessing their median and 75% in order). So did an earlier version, whose cases guided its changes. It ran at its own doses, on flat faces, and is fitted to no case, but wasn't built blind to any. Growth counted, self-limited or not, at any temperature that the paper tried, unless one foreign solid stayed favoured. The figures are rev-vdW-DF2's. Its new cases are too few for a pass. Of 6 processes that grew the metal, it grew it in 3, but all of those are just old cases with one more dose. In 6 that grew an oxide or a nitride, it grew no metal, but nothing else either. For 7 precursors, its temperatures of decomposition were a mean 219 K from the published ones (42% of the absolute temperature; +162 K with its sign), or 120 K (23%; +40 K) if their carbon can become graphite, against 85 K for guessing their median. Many of the published ones are only upper bounds, and one is disputed. On the old cases, which are no test of the changes, it grew the metal in 19 of the 24 that did (RPBE in 4, and rev-vdW-DF2 in 2 if every adsorbate crowds every other), and wrongly in 3 of the 11 that didn't. It was off by 78 K (16%; +58 K) in 18 lowest reported temperatures of growth, against 47 K for guessing, and by 267 K (50%; +255 K) in 8 of decomposition, or 126 K (24%; +37 K) with graphite, against 86 K. Temperatures outside 50 to 650 °C count as those ends, and without graphite 9 of the 15 precursors didn't decompose below 650 °C. Most of the processes that grew the metal burn the ligands of Ru, Rh or Ir, and none confirms the model's growth from a chloride, or of a silicide or an aluminide. The model also missed our pass mark on published processes for Co, Cu, Ni, Pt, W and four nitrides, with no silicide or aluminide among them. They were listed beforehand, but the model was then changed after runs on closely related cycles, and a few weren't calculated. In rev-vdW-DF2 it grew the metal in 13 of 15 that did (7 if every adsorbate crowds every other, and 4 in RPBE), though two of those were only a Cu precursor's own decomposition. The count stayed at 13 until more of nitrogen's steps were added, which made it 14, but that came after these results had been seen, so the gain is no test. It grew the metal in just 2 of 12 more that had been set aside as poorer tests. It grew a conducting nitride in 2 of 10 that did, and only from 450 °C. Of 28 that gave an oxide, another nitride or nothing, it wrongly grew the conductor in 11 (4 with that crowding), and nothing in 14. With O₂ or O₃ as the only co-reactant, all 12 processes of Co, Cu, Ni and W really gave oxides, but it gave the metal in 7. It was off by a mean 122 K (23% of the absolute temperature; +89 K with its sign) in 11 lowest reported temperatures of growth, most of all on the nitrides, against 79 K for guessing their median. In 11 temperatures of decomposition, many only bounds and none on Cu or Ni, it was off by 264 K (51%; +264 K), or 135 K (26%; +84 K) with graphite, against 66 K. Those figures count as 650 °C the 2 that didn't grow below that, and the 7 that didn't decompose (1 with graphite)."], "members": [{"member": "Rh(100)", "note": "With shared crowding, 498 K. As the precursor lands, a ligand already lets go of much of its hold on the metal, so its binding includes that, and its first barriers aren't those of the whole molecule. Whether a search finds such a form is partly chance, and can make similar precursors' binding differ by over 2 eV. The precursor's carbon has no sink in the model's main runs, so any that stays shuts the face, and limits the growth by assumption. A lack of deposition by the precursor alone, or a window's upper end, is therefore no sign that it's stable. In the other limit, if its carbon can also become graphite with no barrier, which may be too easy, the precursor alone first goes on depositing at 200 °C in rev-vdW-DF2. Only bare C atoms and chains become graphite, so any other fragments can jam the face, and delay that by over 100 K. Near or below the simulated amounts of C*, DFT's layers rebuild the face or react, so their saturation is unsure, and a real face may go on reacting.", "rev-vdW-DF2": 473.0, "r²SCAN+rVV10": 473.0, "optB88-vdW": 473.0, "RPBE": 473.0}, {"member": "Rh(111)", "note": "As the precursor lands, a ligand already lets go of much of its hold on the metal, so its binding includes that, and its first barriers aren't those of the whole molecule. Whether a search finds such a form is partly chance, and can make similar precursors' binding differ by over 2 eV. The precursor's carbon has no sink in the model's main runs, so any that stays shuts the face, and limits the growth by assumption. A lack of deposition by the precursor alone, or a window's upper end, is therefore no sign that it's stable. In the other limit, if its carbon can also become graphite with no barrier, which may be too easy, the precursor alone first goes on depositing at 175 °C in rev-vdW-DF2. Only bare C atoms and chains become graphite, so any other fragments can jam the face, and delay that by over 100 K.", "rev-vdW-DF2": 448.0, "r²SCAN+rVV10": 473.0, "optB88-vdW": 448.0, "RPBE": 423.0}, {"member": "Rh(211)", "note": "In the model all sites are alike, and each fragment and top has the best place that was found, so on this face every site can act as the step's edge, and the terraces have no paths of their own. As the precursor lands, a ligand already lets go of much of its hold on the metal, so its binding includes that, and its first barriers aren't those of the whole molecule. Whether a search finds such a form is partly chance, and can make similar precursors' binding differ by over 2 eV. The precursor's carbon has no sink in the model's main runs, so any that stays shuts the face, and limits the growth by assumption. A lack of deposition by the precursor alone, or a window's upper end, is therefore no sign that it's stable. In the other limit, if its carbon can also become graphite with no barrier, which may be too easy, the precursor alone first goes on depositing at 225 °C in rev-vdW-DF2. Only bare C atoms and chains become graphite, so any other fragments can jam the face, and delay that by over 100 K.", "rev-vdW-DF2": 498.0, "r²SCAN+rVV10": 498.0, "optB88-vdW": 523.0, "RPBE": 473.0}], "agreement": {"margin": 25.0, "all methods but RPBE": {"on_each_member's_sign": {"agree": 3, "disagree": 0}, "on_each_pair's_order": {"agree": 0, "disagree": 0, "too_close_to_tell": 3}}, "all methods": {"on_each_member's_sign": {"agree": 3, "disagree": 0}, "on_each_pair's_order": {"agree": 0, "disagree": 0, "too_close_to_tell": 3}}, "r²SCAN+rVV10 against rev-vdW-DF2": {"on_each_member's_sign": {"agree": 3, "disagree": 0}, "on_each_pair's_order": {"agree": 0, "disagree": 0, "too_close_to_tell": 3}, "mean_difference": 8.33, "mean_absolute_difference_as_percent_of_the_mean_size": 1.8, "mean_absolute_difference_in_changes_between_members_as_percent_of_their_mean_size": 50.0}, "optB88-vdW against rev-vdW-DF2": {"on_each_member's_sign": {"agree": 3, "disagree": 0}, "on_each_pair's_order": {"agree": 1, "disagree": 0, "too_close_to_tell": 2}, "mean_difference": 8.33, "mean_absolute_difference_as_percent_of_the_mean_size": 1.8, "mean_absolute_difference_in_changes_between_members_as_percent_of_their_mean_size": 50.0}, "RPBE against rev-vdW-DF2": {"on_each_member's_sign": {"agree": 3, "disagree": 0}, "on_each_pair's_order": {"agree": 1, "disagree": 0, "too_close_to_tell": 2}, "mean_difference": -16.7, "mean_absolute_difference_as_percent_of_the_mean_size": 3.5, "mean_absolute_difference_in_changes_between_members_as_percent_of_their_mean_size": 50.0}}}, {"quantity": "the width of the film's window of self-limited growth up to 400 °C, in K (25 for each temperature in it)", "methods_and_checks": ["Our own mean-field simulations of thermal ALD on one face of the film, every 25 °C from 50 to 650 °C, with rate constants from plane-wave DFT: rev-vdW-DF2's structures and vibrations, and each functional's single points. Doses are 10 Pa of the precursor for 2 s and 100 Pa of each co-reactant for 10 s. optB88-vdW is close kin to rev-vdW-DF2, and RPBE has no dispersion, which can give a molecule a false barrier to landing. The model has only the film's own surface and buries free carbon only where a quantity says so, so it can miss the decomposition that ends a real window. It assumes that by-products never return, so that an uphill cycle can run, that a dose of Si or B limits itself, and that just one layer of a compound film can react in a cycle, and mixes freely. It also assumes that H and a co-reactant's own species don't crowd the precursor's, though in DFT's layers they do. Many windows rest on that, so a note gives rev-vdW-DF2's value with shared crowding where it differs. Each cycle has its own list of steps, whose choice can change a carbon-bearing precursor's growth hundreds of times, and decide whether there is any. A full layer can jam, since a step's products need their whole size in it, which can give a false lack of growth. Growth can be very sensitive to those sizes: making one residue 7% smaller cut one cycle's a hundredfold, and giving fragments that differ only in H their own sizes, in place of one, moved some onsets by over 200 K, in several functionals alike. Growth counts as the film's where it's near its composition, the precursor doesn't go on depositing with its residues, and no one foreign solid stays favoured, with over one atom a nm² of its foreign elements on the face, through all the doses (in unlimited growth, the precursor's) of the last cycle, or of most of the last ones where they swing. One usually is after some dose, so a real film may be impure. Growth doesn't count as self-limited where a longer dose of the precursor, or of a co-reactant with Al or Zn, was found to raise the deposit steeply, to several layers. All four functionals put every checked deposition from a halide, a carbonyl or RuO4 too far uphill, by about half of its enthalpy's mean size, so a lack of growth, or etching, may be false even where they agree. This model missed our pass mark against published processes (70% of each outcome right, and temperatures within 50 K, better than guessing their median and 75% in order). So did an earlier version, whose cases guided its changes. It ran at its own doses, on flat faces, and is fitted to no case, but wasn't built blind to any. Growth counted, self-limited or not, at any temperature that the paper tried, unless one foreign solid stayed favoured. The figures are rev-vdW-DF2's. Its new cases are too few for a pass. Of 6 processes that grew the metal, it grew it in 3, but all of those are just old cases with one more dose. In 6 that grew an oxide or a nitride, it grew no metal, but nothing else either. For 7 precursors, its temperatures of decomposition were a mean 219 K from the published ones (42% of the absolute temperature; +162 K with its sign), or 120 K (23%; +40 K) if their carbon can become graphite, against 85 K for guessing their median. Many of the published ones are only upper bounds, and one is disputed. On the old cases, which are no test of the changes, it grew the metal in 19 of the 24 that did (RPBE in 4, and rev-vdW-DF2 in 2 if every adsorbate crowds every other), and wrongly in 3 of the 11 that didn't. It was off by 78 K (16%; +58 K) in 18 lowest reported temperatures of growth, against 47 K for guessing, and by 267 K (50%; +255 K) in 8 of decomposition, or 126 K (24%; +37 K) with graphite, against 86 K. Temperatures outside 50 to 650 °C count as those ends, and without graphite 9 of the 15 precursors didn't decompose below 650 °C. Most of the processes that grew the metal burn the ligands of Ru, Rh or Ir, and none confirms the model's growth from a chloride, or of a silicide or an aluminide. The model also missed our pass mark on published processes for Co, Cu, Ni, Pt, W and four nitrides, with no silicide or aluminide among them. They were listed beforehand, but the model was then changed after runs on closely related cycles, and a few weren't calculated. In rev-vdW-DF2 it grew the metal in 13 of 15 that did (7 if every adsorbate crowds every other, and 4 in RPBE), though two of those were only a Cu precursor's own decomposition. The count stayed at 13 until more of nitrogen's steps were added, which made it 14, but that came after these results had been seen, so the gain is no test. It grew the metal in just 2 of 12 more that had been set aside as poorer tests. It grew a conducting nitride in 2 of 10 that did, and only from 450 °C. Of 28 that gave an oxide, another nitride or nothing, it wrongly grew the conductor in 11 (4 with that crowding), and nothing in 14. With O₂ or O₃ as the only co-reactant, all 12 processes of Co, Cu, Ni and W really gave oxides, but it gave the metal in 7. It was off by a mean 122 K (23% of the absolute temperature; +89 K with its sign) in 11 lowest reported temperatures of growth, most of all on the nitrides, against 79 K for guessing their median. In 11 temperatures of decomposition, many only bounds and none on Cu or Ni, it was off by 264 K (51%; +264 K), or 135 K (26%; +84 K) with graphite, against 66 K. Those figures count as 650 °C the 2 that didn't grow below that, and the 7 that didn't decompose (1 with graphite)."], "members": [{"member": "Rh(100)", "note": "As the precursor lands, a ligand already lets go of much of its hold on the metal, so its binding includes that, and its first barriers aren't those of the whole molecule. Whether a search finds such a form is partly chance, and can make similar precursors' binding differ by over 2 eV. The precursor's carbon has no sink in the model's main runs, so any that stays shuts the face, and limits the growth by assumption. A lack of deposition by the precursor alone, or a window's upper end, is therefore no sign that it's stable. In the other limit, if its carbon can also become graphite with no barrier, which may be too easy, the precursor alone first goes on depositing at 200 °C in rev-vdW-DF2. Only bare C atoms and chains become graphite, so any other fragments can jam the face, and delay that by over 100 K. Near or below the simulated amounts of C* and N*, DFT's layers rebuild the face or react, so their saturation is unsure, and a real face may go on reacting.", "rev-vdW-DF2": 0.0, "r²SCAN+rVV10": 0.0, "optB88-vdW": 0.0, "RPBE": 0.0}, {"member": "Rh(111)", "note": "With shared crowding, 0 K. The precursor's own deposition leaves 0 K of rev-vdW-DF2's window if its carbon can also become graphite with no barrier. At 375 °C rev-vdW-DF2 favours solid C after Rh(CH2CHCH2)3, by 1.16 eV an atom. The model keeps such atoms on top, for another dose to remove, so a real film may be less pure, or that solid. As the precursor lands, a ligand already lets go of much of its hold on the metal, so its binding includes that, and its first barriers aren't those of the whole molecule. Whether a search finds such a form is partly chance, and can make similar precursors' binding differ by over 2 eV. The precursor's carbon has no sink in the model's main runs, so any that stays shuts the face, and limits the growth by assumption. A lack of deposition by the precursor alone, or a window's upper end, is therefore no sign that it's stable. In the other limit, if its carbon can also become graphite with no barrier, which may be too easy, the precursor alone first goes on depositing at 175 °C in rev-vdW-DF2. Only bare C atoms and chains become graphite, so any other fragments can jam the face, and delay that by over 100 K.", "rev-vdW-DF2": 75.0, "r²SCAN+rVV10": 75.0, "optB88-vdW": 0.0, "RPBE": 0.0}, {"member": "Rh(211)", "note": "With shared crowding, 0 K. The precursor's own deposition leaves 0 K of rev-vdW-DF2's window if its carbon can also become graphite with no barrier. At 375 °C rev-vdW-DF2 favours solid C after Rh(CH2CHCH2)3, by 1.08 eV an atom. The model keeps such atoms on top, for another dose to remove, so a real film may be less pure, or that solid. In the model all sites are alike, and each fragment and top has the best place that was found, so on this face every site can act as the step's edge, and the terraces have no paths of their own. As the precursor lands, a ligand already lets go of much of its hold on the metal, so its binding includes that, and its first barriers aren't those of the whole molecule. Whether a search finds such a form is partly chance, and can make similar precursors' binding differ by over 2 eV. The precursor's carbon has no sink in the model's main runs, so any that stays shuts the face, and limits the growth by assumption. A lack of deposition by the precursor alone, or a window's upper end, is therefore no sign that it's stable. In the other limit, if its carbon can also become graphite with no barrier, which may be too easy, the precursor alone first goes on depositing at 225 °C in rev-vdW-DF2. Only bare C atoms and chains become graphite, so any other fragments can jam the face, and delay that by over 100 K.", "rev-vdW-DF2": 75.0, "r²SCAN+rVV10": 25.0, "optB88-vdW": 75.0, "RPBE": 100.0}], "agreement": {"margin": 25.0, "all methods but RPBE": {"on_each_member's_sign": {"agree": 0, "disagree": 0, "too_close_to_tell": 3}, "on_each_pair's_order": {"agree": 0, "disagree": 1, "too_close_to_tell": 2}}, "all methods": {"on_each_member's_sign": {"agree": 0, "disagree": 0, "too_close_to_tell": 3}, "on_each_pair's_order": {"agree": 0, "disagree": 1, "too_close_to_tell": 2}}, "r²SCAN+rVV10 against rev-vdW-DF2": {"on_each_member's_sign": {"agree": 1, "disagree": 0, "too_close_to_tell": 2}, "on_each_pair's_order": {"agree": 1, "disagree": 0, "too_close_to_tell": 2}, "mean_difference": -16.7, "mean_absolute_difference_as_percent_of_the_mean_size": 33.3, "mean_absolute_difference_in_changes_between_members_as_percent_of_their_mean_size": 66.7}, "optB88-vdW against rev-vdW-DF2": {"on_each_member's_sign": {"agree": 1, "disagree": 0, "too_close_to_tell": 2}, "on_each_pair's_order": {"agree": 1, "disagree": 0, "too_close_to_tell": 2}, "mean_difference": -25.0, "mean_absolute_difference_as_percent_of_the_mean_size": 50.0, "mean_absolute_difference_in_changes_between_members_as_percent_of_their_mean_size": 100.0}, "RPBE against rev-vdW-DF2": {"on_each_member's_sign": {"agree": 1, "disagree": 0, "too_close_to_tell": 2}, "on_each_pair's_order": {"agree": 1, "disagree": 0, "too_close_to_tell": 2}, "mean_difference": -16.7, "mean_absolute_difference_as_percent_of_the_mean_size": 66.7, "mean_absolute_difference_in_changes_between_members_as_percent_of_their_mean_size": 133.3}}}]}